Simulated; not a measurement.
{"formula": "Ba(PF6)F", "space_group": "P-1", "property": "phonon spectrum", "method": {"name": "harmonic phonons by finite displacements in r²SCAN", "program": "The DFT code for the forces and phonopy 4.13 for the interpolation, with our own scripts for the force constants and sums", "known_error": "In our tests of r²SCAN on insulators without moments, the highest optical frequency at Γ, without any longitudinal shift, was typically 1.3% from the measured one (91 crystals) and the entropy at 298 K 1.2% (62), with nine in ten within about 6 and 4%, but one soft polar mode was 30% too low."}, "notes": ["The force constants are from frozen waves at 8 distinct wavevectors, on a superlattice that is at least 9 Å across.", "The LO–TO splitting is from Born charges and ε∞ found by perturbation theory with r²SCAN.", "The optical frequencies at Γ are without the shift of the longitudinal modes.", "On a superlattice under 10 Å across the displacements may be off by 5% or more, since it has few of the long waves on which they rest.", "The sums over the modes are given whether or not the crystal survives to each temperature, and leave out anharmonicity and thermal expansion.", "An instability between the calculated wavevectors could be missed, as could a weak one to a uniform strain.", "The Debye temperature is that of a Debye spectrum with the same mean frequency, and can lie far from the usual one, which rests on the sound waves.", "The dispersion's lines are in the reciprocal axes of the conventional cell, and run from Γ up to the wave that doubles the primitive cell. A point with * is interpolated, which is least sure for the lowest branches, and can make a real mode imaginary. At ζ = 0 the longitudinal modes have their shift for that direction. On a superlattice under 10 Å across, a low mode with * can be off by half or more, as one was in our test of HfVGe.", "Wavevectors q are in the reciprocal axes of the conventional cell.", "The remaining notes are on the crystal's structure and ground state.", "The gap of a halide in r²SCAN is typically 25 to 35% too narrow, by our tests."], "structure": {"cell": {"a": 4.705, "b": 7.306, "c": 7.516, "alpha": 106.23, "beta": 102.12, "gamma": 90.3}, "sites": [["Ba", "2i", 0.1691, 0.3317, 0.2772], ["P", "2i", 0.3576, 0.1907, 0.7951], ["F", "2i", 0.1096, 0.0691, 0.8459], ["F", "2i", 0.1492, 0.1808, 0.5941], ["F", "2i", 0.2149, 0.386, 0.8942], ["F", "2i", 0.2837, 0.5905, 0.5946], ["F", "2i", 0.3951, 0.6865, 0.2478], ["F", "2i", 0.4367, 0.7954, 0.9973], ["F", "2i", 0.5048, 0.0045, 0.2964]], "relaxed_in": "r²SCAN", "starting_structure": "a guess, made by putting other elements into another crystal's structure, and relaxing or resizing it with learned potentials"}, "values": {"has_imaginary_modes": false, "highest_frequency_cm-1": 918, "optical_frequencies_at_gamma_cm-1": [54, 54, 58, 68, 76, 77, 82, 85, 86, 95, 96, 96, 98, 106, 129, 146, 171, 252, 263, 283, 306, 310, 311, 313, 314, 316, 318, 459, 464, 465, 466, 469, 469, 538, 541, 541, 543, 543, 548, 553, 558, 560, 566, 724, 728, 798, 799, 806, 824, 845, 854], "highest_longitudinal_frequency_at_gamma_cm-1": 915, "frequencies_at_zone_boundary_cm-1": {"q = (0, 1/2, 0)": [32, 38, 39, 52, 58, 73, 75, 77, 78, 80, 83, 91, 92, 94, 96, 101, 108, 132, 140, 184, 253, 263, 296, 307, 309, 311, 313, 314, 319, 320, 461, 462, 464, 467, 469, 469, 538, 541, 542, 543, 547, 550, 556, 557, 561, 562, 725, 728, 794, 804, 819, 840, 860, 902], "q = (0, 0, 1/2)": [33, 42, 44, 47, 55, 64, 69, 73, 76, 81, 85, 88, 92, 92, 97, 101, 108, 133, 150, 175, 252, 263, 307, 308, 309, 312, 313, 315, 316, 319, 460, 463, 465, 467, 468, 468, 540, 541, 542, 542, 544, 550, 556, 556, 561, 565, 727, 728, 794, 803, 812, 841, 868, 894], "q = (0, 1/2, 1/2)": [36, 42, 44, 48, 52, 61, 73, 74, 82, 82, 83, 88, 90, 98, 98, 110, 110, 136, 146, 190, 253, 263, 286, 306, 310, 312, 314, 314, 317, 317, 461, 464, 465, 466, 468, 469, 538, 541, 542, 544, 548, 550, 551, 556, 560, 560, 725, 727, 798, 798, 799, 823, 886, 918], "q = (1/2, 0, 1/2)": [43, 55, 61, 62, 64, 70, 72, 82, 83, 84, 86, 101, 103, 106, 110, 113, 138, 155, 161, 162, 228, 233, 304, 305, 309, 311, 315, 316, 336, 345, 458, 461, 462, 465, 468, 468, 538, 540, 546, 547, 554, 556, 558, 559, 560, 569, 725, 726, 801, 812, 818, 825, 852, 883], "q = (1/2, 0, 0)": [44, 52, 55, 61, 64, 72, 77, 83, 86, 88, 97, 97, 98, 102, 105, 115, 142, 146, 160, 163, 229, 232, 303, 306, 308, 310, 314, 318, 340, 345, 458, 461, 463, 466, 467, 468, 538, 540, 545, 549, 551, 554, 556, 560, 561, 565, 726, 726, 801, 815, 823, 828, 842, 887], "q = (1/2, 1/2, 1/2)": [49, 52, 63, 64, 72, 74, 78, 83, 84, 86, 94, 98, 99, 104, 107, 111, 134, 146, 159, 162, 228, 232, 304, 306, 308, 310, 315, 318, 335, 343, 458, 460, 464, 466, 467, 468, 539, 541, 543, 549, 551, 556, 557, 558, 570, 576, 726, 726, 801, 804, 831, 835, 850, 856], "q = (1/2, 1/2, 0)": [51, 53, 58, 58, 61, 74, 75, 79, 85, 86, 96, 97, 101, 105, 107, 119, 137, 139, 160, 162, 228, 231, 304, 304, 309, 311, 316, 317, 338, 343, 458, 460, 465, 465, 467, 468, 542, 542, 544, 544, 555, 557, 558, 560, 565, 568, 725, 726, 800, 810, 823, 831, 857, 860]}, "dispersion_cm-1": {"(ζ, 0, 0)": {"ζ = 0": [0, 0, 0, 54, 58, 64, 74, 77, 79, 82, 85, 86, 95, 96, 96, 98, 106, 129, 146, 171, 263, 282, 306, 307, 311, 312, 313, 314, 317, 318, 459, 464, 465, 466, 469, 469, 538, 541, 543, 543, 547, 548, 556, 558, 560, 568, 725, 728, 798, 806, 823, 845, 854, 884], "ζ = 1/4*": [26, 35, 52, 57, 60, 71, 75, 78, 84, 89, 92, 94, 97, 100, 105, 106, 117, 133, 152, 167, 241, 257, 307, 308, 310, 310, 313, 317, 329, 333, 460, 462, 463, 466, 467, 468, 537, 541, 543, 548, 551, 552, 556, 558, 560, 566, 725, 727, 804, 818, 819, 831, 844, 886], "ζ = 1/2": [44, 52, 55, 61, 64, 72, 77, 83, 86, 88, 97, 97, 98, 102, 105, 115, 142, 146, 160, 163, 229, 232, 303, 306, 308, 310, 314, 318, 340, 345, 458, 461, 463, 466, 467, 468, 538, 540, 545, 549, 551, 554, 556, 560, 561, 565, 726, 726, 801, 815, 823, 828, 842, 887]}, "(0, ζ, 0)": {"ζ = 0": [0, 0, 0, 54, 54, 58, 70, 77, 78, 82, 86, 86, 95, 96, 98, 106, 123, 129, 146, 181, 252, 263, 301, 306, 311, 312, 313, 314, 316, 318, 459, 464, 465, 466, 469, 469, 538, 541, 543, 543, 547, 550, 554, 558, 560, 566, 725, 728, 798, 799, 817, 845, 854, 903], "ζ = 1/4*": [20, 25, 39, 51, 56, 60, 73, 74, 79, 84, 86, 87, 93, 96, 97, 105, 116, 132, 143, 183, 253, 263, 299, 307, 309, 311, 314, 314, 317, 319, 460, 463, 464, 467, 469, 469, 538, 542, 542, 543, 546, 551, 555, 558, 560, 565, 725, 728, 795, 802, 817, 847, 853, 903], "ζ = 1/2": [32, 38, 39, 52, 58, 73, 75, 77, 78, 80, 83, 91, 92, 94, 96, 101, 108, 132, 140, 184, 253, 263, 296, 307, 309, 311, 313, 314, 319, 320, 461, 462, 464, 467, 469, 469, 538, 541, 542, 543, 547, 550, 556, 557, 561, 562, 725, 728, 794, 804, 819, 840, 860, 902]}, "(0, 0, ζ)": {"ζ = 0": [0, 0, 0, 54, 55, 58, 69, 77, 82, 84, 85, 86, 95, 96, 98, 106, 115, 129, 146, 173, 252, 263, 306, 309, 311, 313, 313, 316, 318, 320, 459, 464, 465, 466, 469, 469, 538, 541, 543, 543, 543, 547, 558, 560, 561, 567, 727, 728, 798, 799, 816, 845, 854, 900], "ζ = 1/4*": [20, 24, 38, 52, 55, 57, 67, 77, 80, 82, 86, 90, 90, 96, 98, 105, 109, 132, 147, 174, 252, 263, 307, 308, 311, 313, 314, 314, 318, 319, 460, 463, 465, 466, 468, 469, 539, 541, 542, 543, 544, 548, 557, 558, 561, 566, 727, 728, 795, 802, 813, 845, 859, 898], "ζ = 1/2": [33, 42, 44, 47, 55, 64, 69, 73, 76, 81, 85, 88, 92, 92, 97, 101, 108, 133, 150, 175, 252, 263, 307, 308, 309, 312, 313, 315, 316, 319, 460, 463, 465, 467, 468, 468, 540, 541, 542, 542, 544, 550, 556, 556, 561, 565, 727, 728, 794, 803, 812, 841, 868, 894]}}, "density_of_states": {"bin_width_cm-1": 50, "percent_of_modes": [3, 22, 9, 3, 2, 2, 14, 0, 0, 11, 8, 10, 0, 0, 4, 1, 7, 3, 0]}, "mean_frequency_cm-1": 363, "mean_frequency_by_element_cm-1": {"Ba": 94, "P": 622, "F": 364}, "debye_temperature_of_the_mean_frequency_K": 696, "widest_gap_cm-1": 148, "branch_groups": [{"branches": 20, "range_cm-1": [0, 197], "kinetic_energy_percent": {"F": 65, "Ba": 29}}, {"branches": 10, "range_cm-1": [226, 345], "kinetic_energy_percent": {"F": 98}}, {"branches": 6, "range_cm-1": [458, 469], "kinetic_energy_percent": {"F": 100}}, {"branches": 10, "range_cm-1": [537, 576], "kinetic_energy_percent": {"F": 89, "P": 11}}, {"branches": 2, "range_cm-1": [724, 728], "kinetic_energy_percent": {"F": 97}}, {"branches": 6, "range_cm-1": [793, 918], "kinetic_energy_percent": {"P": 59, "F": 41}}], "zero_point_energy_meV_per_atom": 67.4, "vibrational_free_energy_meV_per_atom": {"50 K": 67, "100 K": 64, "200 K": 50, "298 K": 30, "600 K": -69, "1000 K": -255}, "vibrational_entropy_J_per_K_mol_atoms": {"50 K": 3.4, "100 K": 8.6, "200 K": 16.9, "298 K": 23.7, "600 K": 38.4, "1000 K": 50.4}, "isochoric_heat_capacity_J_per_K_mol_atoms": {"50 K": 5.6, "100 K": 9.4, "200 K": 15.0, "298 K": 18.6, "600 K": 22.9, "1000 K": 24.1}, "isochoric_specific_heat_at_298_K_J_per_g_K": 0.557, "mean_on_site_force_constant_N_per_m": {"Ba": 97, "P": 870, "F": 206}, "rms_displacement_along_one_axis_at_298_K_Å": {"Ba": 0.116, "P": 0.114, "F": 0.154}, "rms_displacement_along_one_axis_at_0_K_Å": {"Ba": 0.041, "P": 0.047, "F": 0.069}, "rms_displacement_by_axis_at_298_K_Å": {"Ba": {"a": 0.101, "b": 0.127, "c": 0.119}, "P": {"a": 0.118, "b": 0.108, "c": 0.113}, "F": {"a": 0.152, "b": 0.149, "c": 0.158}}}, "ground_state": {"method": "r²SCAN", "program": "dft", "energy_above_hull_meV_per_atom": 0, "magnetic_order": "none"}, "notes_on_the_results": {"notes": ["The zone's boundary is listed only where a wave doubles the cell. The softest mode there has 61% of its kinetic energy on Ba and 33% on F."]}, "run_times": {"this_property": ["r²SCAN single point, 55 runs (18 atoms, 48 k-points): 10 to 19 s each on 4 vCPUs (AMD EPYC), summing to 13 min.", "r²SCAN single point, 189 runs (36 atoms, 24 k-points): 7 to 23 s each on 16 vCPUs, summing to 47 min.", "r²SCAN DFPT permittivity and Born charges with their ground state (18 atoms, 45 k-points, further k-points of its own for the field's response): 12 s on 16 vCPUs (AMD EPYC).", "phonopy, phonon spectrum and thermal properties from given force constants (18 atoms): 7 s on 4 vCPUs (AMD EPYC).", "phonopy, phonon density of states from given force constants (18 atoms): 3 s on 4 vCPUs (AMD EPYC).", "phonopy, phonon dispersion from given force constants (18 atoms): 2 s on 4 vCPUs (AMD EPYC).", "Together these used 13 vCPU-hours."]}}